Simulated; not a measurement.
{"property": "how strain changes a point defect's energies", "host": "silicon", "formula": "Si", "defect": "Pt on a site of Si paired with Se on a site of Si", "symbol": "Pt_Si–Se_Si", "method": "Plane-wave PAW DFT, in a supercell of 256 sites with one k-point away from Γ, Gaussian smearing of 0.01 eV and no symmetry, at 0 K and without vibrations, dispersion or spin–orbit coupling. Each charge starts from its own lowest site, structure and spin, which a search of many sites, rebonded shapes and random moves had found in r²SCAN and HSE06, without strain and with an older build. Other low shapes or spins were tried again here, and any that came lower was taken. HSE06 relaxed the atoms to 0.005 eV/Å without strain, and to 0.01 at each strain of the series. DD-r²SCAN and r²SCAN each moved the atoms again, without strain. Each method has its own lattice and elastic constants, and its cutoff's middle is 390 eV in HSE06, 570 eV in DD-r²SCAN and 570 eV in r²SCAN. DD-r²SCAN is a dielectric-dependent global hybrid on r²SCAN, whose 8.5% of exact exchange is the inverse of r²SCAN's optical permittivity. G₀W₀ gives only the slope of the host's gap, on r²SCAN's orbitals and lattice and among 6×6×6 k-points, and warned that its gap or screening isn't converged. Each relaxed cell was searched for lower electronic states, with an open shell's net spin held. A strained one starts from the unstrained structure and magnetic order, so another form may come lower under strain. Dipoles come from the stress less the perfect supercell's, averaged over the defect's own symmetry. Charged formation energies have Kumagai and Oba's correction, with r²SCAN's static permittivity and its slope in the strain. Their dipoles take the band edge's own slope, in place of the program's estimated offset.", "known_error": "Against measurements, and as a share of their mean size, HSE06 missed the volumes of 12 dopants in Si, Ge, GaAs and diamond by 20% on average, the pressure shifts of 16 levels in Si, Ge, GaAs and InP by 19%, and the traceless dipoles of 6 defects in Si and diamond by 26%, with every clear sign right. Most of those levels' shifts are largely the band's own. No other host was checked, and so no oxide or nitride.", "definitions": "Strain and stress are positive in tension. The conventional cell's a lies along x and its b in the plane of x and y, and tensors are listed as xx, yy, zz, yz, xz and xy. The elastic dipole is minus the formation energy's slope in the strain, with the atoms' chemical potentials fixed. The relaxation volume is that energy's slope in the pressure, where 1 Å³ is 6.24 meV/GPa. It's the crystal's change of volume at a fixed number of sites. An atom's listed neighbours are only its nearest, and may leave out bonds that are over about a tenth longer. A charged defect's values depend on where its electrons go, and have the Fermi level tied to the valence band's top unless they name the conduction band. Where a strain splits either edge, dipoles and slopes take its mean, while the series takes the highest valence state and the lowest conduction one. Under biaxial strain the crystal is a film on the named plane with a free face, and under uniaxial stress a bar along the named direction with free sides, both by linear elasticity. Slopes are for the printed orientation under each equivalent plane or direction. The series takes at each sign the one that lowers the energy most, as if the defect could turn. Each charge is oriented and turned by itself, so the difference of two charges' printed slopes needn't be a level's.", "notes": ["At the charge 0: Another spin lay close in the search, so the spin is uncertain.", "At a biaxial strain of +1% in HSE06, the charge 0 may have changed its form, as an atom moved 0.19 Å and its energy is 21 meV lower than the stresses account for."], "host_crystal": {"space_group": "Fd-3m", "a_b_c_Å": {"HSE06": [5.439, 5.439, 5.439], "DD-r²SCAN": [5.438, 5.438, 5.438], "r²SCAN": [5.444, 5.444, 5.444]}, "volume_per_atom_Å3": {"HSE06": 20.11, "DD-r²SCAN": 20.1, "r²SCAN": 20.17}, "bulk_modulus_GPa": {"HSE06": 98, "DD-r²SCAN": 99, "r²SCAN": 97}, "elastic_constants_in_HSE06_GPa": {"C11": 169, "C12": 63, "C44": 81}, "band_gap_eV": {"HSE06": 1.14, "DD-r²SCAN": 1.13, "r²SCAN": 0.77}, "gap_under_pressure_meV_per_GPa": {"HSE06": -17.8, "DD-r²SCAN": -17.0, "r²SCAN": -17.7, "G₀W₀": -15.4}, "dipole_to_add_per_unit_charge_for_the_conduction_band_in_HSE06_eV": [-1.7, -1.7, -1.7, 0.0, 0.0, 0.0]}, "states": [{"charge": 2, "net_spin_μB": 0, "structure_in_HSE06": {"point_group_within_0.04_Å": "3m", "in_words": "One Se has 3 Si at 2.44 Å and 1 Pt at 2.52 Å, and lies 0.29 Å from a site of Si, which in the perfect crystal has 4 neighbours at a mean 2.35 Å. One Pt has 3 Si at 2.34 Å and 1 Se at 2.52 Å, and lies on a site of Si, which in the perfect crystal has 4 neighbours at a mean 2.35 Å.", "nearest_atoms_Å": ["Se -0.73 0.73 0.73", "Pt 0.73 -0.73 -0.73", "Si 2.17 0.41 -2.17", "Si 2.17 -2.17 0.41", "Si -0.41 -2.17 -2.17", "Si -2.06 -0.83 2.06", "Si -2.06 2.06 -0.84", "Si 0.83 2.06 2.06"]}, "Bader_charges_and_volumes_in_HSE06": "Se -1.00 e and 27.1 Å³; Pt -1.39 e and 29.0 Å³", "elastic_dipole_eV": {"HSE06": [1.6, 1.6, 1.6, 5.9, -5.9, -5.9], "DD-r²SCAN": [1.7, 1.7, 1.7, 5.9, -5.9, -5.9], "r²SCAN": [1.9, 1.9, 1.9, 5.8, -5.8, -5.8]}, "relaxation_volume_Å3": {"HSE06": 2.6, "DD-r²SCAN": 2.8, "r²SCAN": 3.2}, "relaxation_volume_with_the_Fermi_level_at_the_conduction_band_Å3": {"HSE06": -3.1, "DD-r²SCAN": -2.7, "r²SCAN": -2.5}, "slopes_of_the_formation_energy": {"meV_per_%_of_biaxial_strain": {"(0 0 1), (0 1 0), (1 0 0)": {"HSE06": -20, "DD-r²SCAN": -22, "r²SCAN": -25}}, "meV_per_%_of_strain_under_uniaxial_stress": {"[1 1 0], [1 0 1], [0 1 -1]": {"HSE06": 54, "DD-r²SCAN": 52, "r²SCAN": 50}, "[1 -1 0], [1 0 -1], [0 1 1]": {"HSE06": -72, "DD-r²SCAN": -73, "r²SCAN": -73}}}}, {"charge": 1, "net_spin_μB": 1, "structure_in_HSE06": {"point_group_within_0.04_Å": "m", "in_words": "One Pt has 3 Si at 2.31 to 2.33 Å and 1 Se at 2.52 Å, and lies on a site of Si, which in the perfect crystal has 4 neighbours at a mean 2.35 Å. One Se has 3 Si at 2.43 Å and 1 Pt at 2.52 Å, and lies 0.26 Å from a site of Si, which in the perfect crystal has 4 neighbours at a mean 2.35 Å. The largest moments, in μB, are 0.25 on Pt, 0.13 on Si and 0.12 on Si.", "nearest_atoms_Å": ["Pt -0.72 -0.74 0.72", "Se 0.72 0.74 -0.72", "Si -2.13 0.42 2.14", "Si -2.22 -2.07 -0.47", "Si 0.47 -2.06 2.22", "Si -0.82 2.07 -2.05", "Si 2.06 -0.79 -2.06", "Si 2.05 2.07 0.82"]}, "Bader_charges_and_volumes_in_HSE06": "Pt -1.50 e and 29.4 Å³; Se -1.02 e and 27.0 Å³", "elastic_dipole_eV": {"HSE06": [2.9, -1.4, 2.9, -5.6, -1.9, 5.6], "DD-r²SCAN": [3.0, -1.2, 3.0, -5.6, -1.8, 5.6], "r²SCAN": [3.1, -1.0, 3.1, -5.5, -1.8, 5.5]}, "relaxation_volume_Å3": {"HSE06": 2.4, "DD-r²SCAN": 2.6, "r²SCAN": 2.9}, "relaxation_volume_with_the_Fermi_level_at_the_conduction_band_Å3": {"HSE06": -0.5, "DD-r²SCAN": -0.1, "r²SCAN": 0.1}, "slopes_of_the_formation_energy": {"meV_per_%_of_biaxial_strain": {"(0 0 1), (1 0 0)": {"HSE06": 6, "DD-r²SCAN": 4, "r²SCAN": 1}, "(0 1 0)": {"HSE06": -68, "DD-r²SCAN": -69, "r²SCAN": -70}}, "meV_per_%_of_strain_under_uniaxial_stress": {"[1 1 0], [0 1 -1]": {"HSE06": -57, "DD-r²SCAN": -58, "r²SCAN": -58}, "[1 -1 0], [0 1 1]": {"HSE06": 63, "DD-r²SCAN": 62, "r²SCAN": 59}, "[1 0 -1]": {"HSE06": -52, "DD-r²SCAN": -52, "r²SCAN": -52}, "[1 0 1]": {"HSE06": -12, "DD-r²SCAN": -13, "r²SCAN": -13}}}}, {"charge": 0, "net_spin_μB": 0, "structure_in_HSE06": {"point_group_within_0.04_Å": "m", "in_words": "One Pt has 3 Si at 2.29 to 2.32 Å and 1 Se at 2.51 Å, and lies on a site of Si, which in the perfect crystal has 4 neighbours at a mean 2.35 Å. One Se has 3 Si at 2.42 Å and 1 Pt at 2.51 Å, and lies 0.18 Å from a site of Si, which in the perfect crystal has 4 neighbours at a mean 2.35 Å.", "nearest_atoms_Å": ["Pt -0.68 0.75 -0.75", "Se 0.68 -0.75 0.75", "Si -2.22 -0.49 -1.91", "Si -2.21 1.93 0.48", "Si 0.61 2.13 -2.10", "Si -0.80 -2.10 2.10", "Si 2.05 -2.08 -0.73", "Si 2.05 0.74 2.09"]}, "Bader_charges_and_volumes_in_HSE06": "Pt -1.61 e and 29.6 Å³; Se -1.03 e and 26.9 Å³", "elastic_dipole_eV": {"HSE06": [5.8, -1.2, -1.2, -8.3, 0.1, -0.1], "DD-r²SCAN": [5.9, -1.0, -1.0, -8.3, 0.2, -0.2], "r²SCAN": [5.9, -0.8, -0.8, -8.2, 0.2, -0.2]}, "relaxation_volume_Å3": {"HSE06": 1.8, "DD-r²SCAN": 2.1, "r²SCAN": 2.4}, "slopes_of_the_formation_energy": {"meV_per_%_of_biaxial_strain": {"(0 0 1), (0 1 0)": {"HSE06": -55, "DD-r²SCAN": -57, "r²SCAN": -57}, "(1 0 0)": {"HSE06": 68, "DD-r²SCAN": 65, "r²SCAN": 58}}, "meV_per_%_of_strain_under_uniaxial_stress": {"[1 1 0], [1 0 -1]": {"HSE06": -24, "DD-r²SCAN": -25, "r²SCAN": -24}, "[1 -1 0], [1 0 1]": {"HSE06": -27, "DD-r²SCAN": -28, "r²SCAN": -29}, "[0 1 1]": {"HSE06": 121, "DD-r²SCAN": 119, "r²SCAN": 114}, "[0 1 -1]": {"HSE06": -57, "DD-r²SCAN": -58, "r²SCAN": -60}}}}], "levels": [{"transition": "(+2/+1)", "above_the_valence_band_eV": {"HSE06": 0.3, "DD-r²SCAN": 0.27, "r²SCAN": 0.13}, "growth_of_its_distance_from_the_valence_band_meV_per_GPa": {"HSE06": -1, "DD-r²SCAN": -1, "r²SCAN": -2}, "growth_of_its_distance_from_the_conduction_band_meV_per_GPa": {"HSE06": -17, "DD-r²SCAN": -16, "r²SCAN": -16}}, {"transition": "(+1/0)", "above_the_valence_band_eV": {"HSE06": 0.71, "DD-r²SCAN": 0.71, "r²SCAN": 0.53}, "growth_of_its_distance_from_the_valence_band_meV_per_GPa": {"HSE06": -4, "DD-r²SCAN": -3, "r²SCAN": -3}, "growth_of_its_distance_from_the_conduction_band_meV_per_GPa": {"HSE06": -14, "DD-r²SCAN": -14, "r²SCAN": -14}}], "agreement_of_the_methods": "Each of the defect's volumes and slopes has 3 methods. Of the 20 that aren't close to zero, they agree on every sign, and their range is a median 5% of the largest size. They agree on the order of the charges' volumes.", "series_in_HSE06": {"hydrostatic_pressure": {"volume_change_%": [-1.5, 0.0, 1.5], "pressure_GPa": [1.52, 0.0, -1.42], "band_gap_eV": [1.109, 1.136, 1.162], "charge_+2": {"change_in_formation_energy_meV": [24, 0, -25], "the_same_at_the_conduction_band_meV": [-30, 0, 27], "mean_distance_from_Se_to_its_3_nearest_Si_Å": [2.43, 2.443, 2.456], "mean_distance_from_Pt_to_its_3_nearest_Si_Å": [2.332, 2.34, 2.348]}, "charge_+1": {"change_in_formation_energy_meV": [22, 0, -23], "the_same_at_the_conduction_band_meV": [-5, 0, 3], "mean_distance_from_Pt_to_its_3_nearest_Si_Å": [2.317, 2.325, 2.332], "mean_distance_from_Se_to_its_3_nearest_Si_Å": [2.418, 2.431, 2.444]}, "charge_0": {"change_in_formation_energy_meV": [15, 0, -18], "mean_distance_from_Pt_to_its_3_nearest_Si_Å": [2.296, 2.302, 2.309], "mean_distance_from_Se_to_its_3_nearest_Si_Å": [2.408, 2.421, 2.435]}, "(+2/+1)_above_the_valence_band_eV": [0.301, 0.303, 0.306], "(+1/0)_above_the_valence_band_eV": [0.708, 0.714, 0.719]}, "biaxial_strain_on_(0 0 1)_unless_another_is_named": {"strain_%": [-2.0, -1.0, 0.0, 1.0, 2.0], "stress_GPa": [-3.92, -1.9, 0.0, 1.8, 3.49], "volume_change_per_unit_strain": 1.26, "band_gap_eV": [0.89, 1.015, 1.136, 0.965, 0.799], "rise_of_the_valence_top_beyond_its_mean_slope_meV": [97, 46, 0, 86, 169], "what_spin–orbit_coupling_would_add_to_that_rise_meV": [0, 0, 0, -14, -16], "charge_+2": {"change_in_formation_energy_meV": [169, 97, 0, 136, 243], "the_same_at_the_conduction_band_meV": [-323, -145, 0, -206, -431], "mean_distance_from_Se_to_its_3_nearest_Si_Å": [2.423, 2.433, 2.443, 2.455, 2.467], "mean_distance_from_Pt_to_its_3_nearest_Si_Å": [2.327, 2.333, 2.34, 2.347, 2.355]}, "charge_+1": {"plane": ["(0 0 1)", "(0 0 1)", null, "(0 1 0)", "(0 1 0)"], "change_in_formation_energy_meV": [-6, 8, 0, 7, -7], "the_same_at_the_conduction_band_meV": [-253, -113, 0, -164, -344], "mean_distance_from_Pt_to_its_3_nearest_Si_Å": [2.313, 2.319, 2.325, 2.331, 2.339], "mean_distance_from_Se_to_its_3_nearest_Si_Å": [2.409, 2.42, 2.431, 2.442, 2.455]}, "charge_0": {"plane": ["(1 0 0)", "(1 0 0)", null, "(0 0 1)", "(0 0 1)"], "change_in_formation_energy_meV": [-170, -76, 0, -114, -247], "mean_distance_from_Pt_to_its_3_nearest_Si_Å": [2.289, 2.296, 2.302, 2.305, 2.311], "mean_distance_from_Se_to_its_3_nearest_Si_Å": [2.398, 2.41, 2.421, 2.433, 2.445]}, "(+2/+1)_above_the_valence_band_eV": [0.128, 0.215, 0.303, 0.174, 0.053], "(+1/0)_above_the_valence_band_eV": [0.551, 0.63, 0.714, 0.593, 0.474]}, "uniaxial_stress_along_[1 1 0]_unless_another_is_named": {"strain_%": [-1.0, 0.0, 1.0], "stress_GPa": [-1.76, 0.0, 1.7], "volume_change_per_unit_strain": 0.59, "band_gap_eV": [1.027, 1.136, 1.048], "rise_of_the_valence_top_beyond_its_mean_slope_meV": [74, 0, 40], "what_spin–orbit_coupling_would_add_to_that_rise_meV": [-13, 0, -5], "charge_+2": {"direction": ["[1 1 0]", null, "[1 -1 0]"], "change_in_formation_energy_meV": [90, 0, 0], "the_same_at_the_conduction_band_meV": [-128, 0, -176], "mean_distance_from_Se_to_its_3_nearest_Si_Å": [2.436, 2.443, 2.446], "mean_distance_from_Pt_to_its_3_nearest_Si_Å": [2.335, 2.34, 2.342]}, "charge_+1": {"direction": ["[1 -1 0]", null, "[1 1 0]"], "change_in_formation_energy_meV": [-17, 0, -23], "the_same_at_the_conduction_band_meV": [-126, 0, -111], "mean_distance_from_Pt_to_its_3_nearest_Si_Å": [2.321, 2.325, 2.327], "mean_distance_from_Se_to_its_3_nearest_Si_Å": [2.424, 2.431, 2.434]}, "charge_0": {"direction": ["[0 1 1]", null, "[0 1 -1]"], "change_in_formation_energy_meV": [-126, 0, -59], "mean_distance_from_Pt_to_its_3_nearest_Si_Å": [2.299, 2.302, 2.305], "mean_distance_from_Se_to_its_3_nearest_Si_Å": [2.414, 2.421, 2.425]}, "(+2/+1)_above_the_valence_band_eV": [0.197, 0.303, 0.28], "(+1/0)_above_the_valence_band_eV": [0.604, 0.714, 0.678]}}, "run_times": ["HSE06 relaxation and search for lower states of the perfect supercell, in the DFT code (256 atoms): 30 s on one H200.", "HSE06 relaxation and search for lower states, in the DFT code, 4 runs (256 atoms): 46 to 88 s each on one H100.", "HSE06 relaxations and searches for lower states under strain of the perfect supercell, in the DFT code, 3 runs (256 atoms): 59 to 105 s each on one H100.", "HSE06 relaxations and searches for lower states under strain of the perfect supercell, in the DFT code, 5 runs (256 atoms): 60 to 110 s each on one H200.", "HSE06 relaxations and searches for lower states under strain, in the DFT code, 3 runs (256 atoms): 321 to 368 s each on one H100.", "r²SCAN relaxation and search for lower states of the perfect supercell, in the DFT code (256 atoms): 229 s on 16 vCPUs (AMD EPYC).", "r²SCAN relaxation, in the DFT code (256 atoms): 301 s on 16 vCPUs (Intel Xeon 6975P-C).", "r²SCAN relaxation, in the DFT code (256 atoms): 296 s on 8 vCPUs (AMD EPYC 9755).", "HSE06 relaxation, in the DFT code, 2 runs (256 atoms): 15 to 23 s each on one H100.", "DD-r²SCAN relaxation and search for lower states of the perfect supercell, in the DFT code (256 atoms): 62 s on one H200.", "DD-r²SCAN relaxation and search for lower states, in the DFT code, 3 runs (256 atoms): 79 to 105 s each on one H100.", "r²SCAN relaxation and search for lower states, in the DFT code, 3 runs (256 atoms): 408 to 1,088 s each on 16 vCPUs (AMD EPYC 9755, Intel Xeon 6975P-C)."]}